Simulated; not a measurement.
{"title": "Ordered monolayers of R–SH (R = 1H,1H,2H,2H-perfluorodecyl) on bare Au(111)", "method": "Plane-wave PAW DFT in VASP 6.6.1, at 0 K with no vibrations. rev-vdW-DF2 relaxed the structures, and r²SCAN+rVV10, optB88-vdW and BEEF-vdW are single points on those. The three vdW-DFs use VASP's recommended PAW datasets at 500 eV, and r²SCAN+rVV10 harder ones at 600 eV. The single points have real-space projectors, a dipole correction and on a metal a finer mesh of k-points than the relaxations. Smearing is Gaussian, of 0.15 eV on a metal and otherwise 0.03, and energies are extrapolated to none. At each density, rigid molecules with extended chains were packed from random starts, the learned potential PET-MAD-S with D3 relaxed and varied the best of those, and DFT relaxed the lowest few. The free molecule is the lowest of up to four conformers, with its chain extended.", "known_errors": "This kind of calculation missed our marks against measured monolayers, each of which was compared at its measured density, or else at the one with the lowest energy per molecule. For 33 layers the change of work function was off by 0.5 to 0.6 eV (69 to 87%, by the functional), mostly too negative, which is about as poor as guessing one value. Only 8 of those were measured from a clean face, and there rev-vdW-DF2 was off by 0.4 eV (56%). The tilts of 22 were off by 23° (109%), mostly too large. The thicknesses of 13 were off by 18%, and the densities of 18 by 19%, both mostly too small. The energies are unchecked. A second, harder search of 55 random layers found a packing over 0.1 eV lower for 3 of them, by up to 0.3 eV (16%). It moved their changes of work function, which depend strongly on the packing, by about 0.14 eV (12%) on average, and by up to 1.6 eV. Finer k-points moved 16 layers' energies by at most 0.02 eV (0.3% on average). The layer is a perfect crystal with at most three molecules in its cell, on a flat face. So small a cell can space the heads unevenly, which overstates a layer's crowding. A real layer has disordered chains, domains and pinholes, and may rebuild the face, as thiolates do on Cu, Ag and Au by binding adatoms. The search started from the stated form of the head, with acidic protons free to move, so another form may be lower. No barrier to forming the layer, or to its falling apart, was calculated. The energies leave out the entropy that a gas loses on binding, and any solvent, so they don't by themselves say which density forms. ", "face": {"name": "bare Au(111)", "made": "The slab was cut from the bulk crystal, with 4 atomic layers. The lowest 2 are held at the bulk's places. It keeps the lattice constants of r²SCAN+rVV10, and was relaxed again in each layer's own cell.", "caveat": "The slab lacks the real face's herringbone reconstruction."}, "molecule": {"formula": "C₁₀H₅F₁₇S", "smiles": "SCCC(F)(F)C(F)(F)C(F)(F)C(F)(F)C(F)(F)C(F)(F)C(F)(F)C(F)(F)F", "R": "1H,1H,2H,2H-perfluorodecyl"}, "equation": "R–SH → RS* + ½ H₂", "notation": "* marks what is on the face, and a negative energy is downhill from the clean face and the gas. A tilt is from the face's normal, and the thickness runs from the clean face's highest atom to each molecule's highest, both other than H, and is averaged over the cell's molecules. The change of work function is that of the vacuum level over the face, against that under the slab.", "layers": [{"molecules_per_nm²": 3.43, "area_per_molecule_Å²": 29.1, "molecules_in_the_cell": 1, "k_points": "8×8", "energy_of_the_equation_per_molecule_eV": {"rev-vdW-DF2": -1.22, "r²SCAN+rVV10": -1.48, "optB88-vdW": -1.68, "BEEF-vdW": -0.99}, "energy_per_area_in_rev-vdW-DF2_eV_per_nm²": -4.2, "change_of_work_function_eV": {"rev-vdW-DF2": -0.13, "r²SCAN+rVV10": -0.03, "optB88-vdW": -0.09, "BEEF-vdW": 0.09}, "work_function_of_the_clean_slab_eV": {"rev-vdW-DF2": 5.47, "r²SCAN+rVV10": 5.28, "optB88-vdW": 5.49, "BEEF-vdW": 5.37}, "tilt_of_each_tail_degrees": [33], "thickness_Å": 13.7, "gauche_bonds_within_the_cell's_tails": 0, "each_molecule's_bonds_to_the_face_Å": ["S–Au 2.48, S–Au 2.48"], "packings_relaxed_with_the_potential": 67, "DFT's_other_packings_above_it_eV_per_molecule": [0.03, 0.06]}, {"molecules_per_nm²": 2.75, "area_per_molecule_Å²": 36.4, "molecules_in_the_cell": 1, "k_points": "6×9", "energy_of_the_equation_per_molecule_eV": {"rev-vdW-DF2": -1.26, "r²SCAN+rVV10": -1.57, "optB88-vdW": -1.7, "BEEF-vdW": -0.9}, "energy_per_area_in_rev-vdW-DF2_eV_per_nm²": -3.5, "change_of_work_function_eV": {"rev-vdW-DF2": -0.25, "r²SCAN+rVV10": -0.17, "optB88-vdW": -0.22, "BEEF-vdW": -0.07}, "work_function_of_the_clean_slab_eV": {"rev-vdW-DF2": 5.47, "r²SCAN+rVV10": 5.28, "optB88-vdW": 5.49, "BEEF-vdW": 5.37}, "tilt_of_each_tail_degrees": [50], "thickness_Å": 11.1, "gauche_bonds_within_the_cell's_tails": 0, "each_molecule's_bonds_to_the_face_Å": ["S–Au 2.46, S–Au 2.48"], "packings_relaxed_with_the_potential": 64, "DFT's_other_packings_above_it_eV_per_molecule": [0.09, 0.12]}, {"molecules_per_nm²": 2.29, "area_per_molecule_Å²": 43.7, "molecules_in_the_cell": 1, "k_points": "5×8", "energy_of_the_equation_per_molecule_eV": {"rev-vdW-DF2": -1.28, "r²SCAN+rVV10": -1.61, "optB88-vdW": -1.7, "BEEF-vdW": -0.9}, "energy_per_area_in_rev-vdW-DF2_eV_per_nm²": -2.9, "change_of_work_function_eV": {"rev-vdW-DF2": -0.21, "r²SCAN+rVV10": -0.15, "optB88-vdW": -0.19, "BEEF-vdW": -0.05}, "work_function_of_the_clean_slab_eV": {"rev-vdW-DF2": 5.48, "r²SCAN+rVV10": 5.29, "optB88-vdW": 5.5, "BEEF-vdW": 5.38}, "tilt_of_each_tail_degrees": [58], "thickness_Å": 9.9, "gauche_bonds_within_the_cell's_tails": 0, "each_molecule's_bonds_to_the_face_Å": ["S–Au 2.46, S–Au 2.48"], "packings_relaxed_with_the_potential": 79, "DFT's_other_packings_above_it_eV_per_molecule": [0.06, 0.13]}], "between_the_densities": {"molecules_per_nm²_with_the_lowest_energy_per_molecule": {"rev-vdW-DF2": 2.29, "r²SCAN+rVV10": 2.29, "optB88-vdW": 2.29, "BEEF-vdW": 3.43}, "one_density_is_within_0.05_eV_of_the_lowest_in_every_method": false, "energy_of_each_added_molecule_eV": {"from 2.29 to 2.75 per nm²": {"rev-vdW-DF2": -1.1, "r²SCAN+rVV10": -1.4, "optB88-vdW": -1.7, "BEEF-vdW": -0.9}, "from 2.75 to 3.43 per nm²": {"rev-vdW-DF2": -1.1, "r²SCAN+rVV10": -1.1, "optB88-vdW": -1.6, "BEEF-vdW": -1.4}}, "note": "An added molecule's energy is a small difference between two layers, which magnifies their errors several times."}, "structure_of_one_layer": {"molecules_per_nm²": 3.43, "cell_Å": [[5.799, 0.0, 0.0], [2.899, 5.022, 0.0], [0.0, 0.0, 42.0]], "atoms_Å": ["Au 4.35 4.18 1.00 held", "Au 5.80 3.35 3.37 held", "Au 7.29 2.47 5.69", "Au 3.08 1.59 8.26", "Au 2.90 1.67 1.00 held", "Au 4.35 0.84 3.37 held", "Au 5.86 -0.01 5.69", "Au 4.56 4.00 8.36", "Au 7.25 4.18 1.00 held", "Au 2.90 3.35 3.37 held", "Au 4.36 2.51 5.87", "Au 5.96 1.55 8.09", "Au 5.80 1.67 1.00 held", "Au 1.45 0.84 3.37 held", "Au 2.93 -0.03 5.75", "Au 7.46 4.07 8.00", "S 2.18 0.45 10.28", "C 3.77 -0.00 11.10", "C 3.56 -0.82 12.37", "C 4.91 -1.04 13.04", "F 5.56 0.17 13.21", "F 5.73 -1.82 12.24", "C 4.81 -1.72 14.44", "F 4.25 -2.96 14.25", "F 3.96 -0.97 15.21", "C 6.16 -1.91 15.22", "F 6.97 -2.71 14.47", "F 6.75 -0.69 15.36", "C 6.01 -2.54 16.66", "F 5.45 -3.77 16.52", "F 5.18 -1.75 17.40", "C 7.37 -2.69 17.44", "F 8.21 -3.48 16.70", "F 7.92 -1.46 17.59", "C 7.23 -3.34 18.87", "F 6.37 -2.59 19.61", "F 6.72 -4.60 18.73", "C 8.58 -3.44 19.66", "F 9.09 -2.19 19.84", "F 9.47 -4.19 18.95", "C 8.47 -4.10 21.08", "F 8.01 -5.37 21.01", "F 9.70 -4.12 21.63", "F 7.65 -3.38 21.88", "H 4.26 0.96 11.33", "H 4.41 -0.55 10.39", "H 3.12 -1.81 12.15", "H 2.89 -0.30 13.08"]}, "run_times": ["rev-vdW-DF2 relaxation of a molecule in VASP, with the learned potential PET-MAD-S choosing the steps, 2 runs (33 atoms): 560 to 885 s each on 32 vCPUs (AMD EPYC).", "single points of a molecule in VASP, in rev-vdW-DF2, optB88-vdW, BEEF-vdW (33 atoms): 979 s on 32 vCPUs (AMD EPYC).", "single points of a molecule in VASP, in r²SCAN+rVV10 (33 atoms): 434 s on 32 vCPUs (AMD EPYC).", "rev-vdW-DF2 relaxation of a molecule in VASP, with the learned potential PET-MAD-S choosing the steps (2 atoms): 160 s on 8 vCPUs (AMD EPYC).", "single points of a molecule in VASP, in rev-vdW-DF2, optB88-vdW, BEEF-vdW (2 atoms): 206 s on 8 vCPUs (AMD EPYC).", "single points of a molecule in VASP, in r²SCAN+rVV10 (2 atoms): 183 s on 8 vCPUs (AMD EPYC).", "search over packings with the learned potential PET-MAD-S and D3, 3 runs (48 to 56 atoms): 195 to 276 s each on 16 vCPUs (AMD EPYC).", "rev-vdW-DF2 relaxation in VASP, with the learned potential PET-MAD-S choosing the steps, 11 runs (16 to 48 atoms): 512 to 4,628 s each on 16 vCPUs (AMD EPYC, Intel Xeon).", "single points in VASP, in rev-vdW-DF2, optB88-vdW, BEEF-vdW, 7 runs (16 to 48 atoms): 1,363 to 4,229 s each on 16 vCPUs (AMD EPYC, Intel Xeon).", "single points in VASP, in r²SCAN+rVV10, 6 runs (16 to 56 atoms): 1,688 to 8,261 s each on 32 vCPUs (AMD EPYC, Intel Xeon).", "single points in VASP, in rev-vdW-DF2, with spin (48 atoms): 1,117 s on 16 vCPUs (AMD EPYC).", "rev-vdW-DF2 relaxation in VASP, with the learned potential PET-MAD-S choosing the steps, 6 runs (52 to 56 atoms): 1,966 to 3,227 s each on 32 vCPUs (AMD EPYC, Intel Xeon).", "single points in VASP, in rev-vdW-DF2, optB88-vdW, BEEF-vdW, 3 runs (52 to 56 atoms): 1,570 to 1,851 s each on 32 vCPUs (AMD EPYC, Intel Xeon).", "single points in VASP, in rev-vdW-DF2, with spin, 2 runs (52 to 56 atoms): 572 to 723 s each on 32 vCPUs (AMD EPYC, Intel Xeon)."]}